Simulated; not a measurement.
{"series": "Wet etching by H₃PO₄ with H₃O⁺, with 3 further water molecules: Si(OH)₂ in a ring of O and SiH₂", "what_changes": "the ring's size", "about": "These values are gathered from the members' own records, and the series may have further members that aren't given here. A pair of members is compared in the methods that have both. The methods disagree on it if two put it in opposite orders, each by more than any stated margin, and it's otherwise too close to tell if one is within that margin. Signs are counted likewise. A percentage is null where the mean size is within the margin. Agreement between methods doesn't show that they're right.", "quantities": [{"quantity": "the free-energy barrier at 25 °C, in kJ/mol, as the largest rise from the separate reactants, their complex or an intermediate", "methods_and_checks": ["Each cluster is a free molecule, whose name gives the bond that breaks after a dash, or as atoms 1 and 2 of its SMILES, and one step's rate isn't a film's etch rate. The functionals' values are def2-TZVPD single points by PySCF 2.15.1, in SMD water unless another continuum is named, on B3LYP-D4's structures, which a learned potential proposed, and with B3LYP-D4's vibrations. Any CCSD(T) is Psi4 1.11's DLPNO, with MP2's correction to the basis limit and ωB97M-V's solvation. The separate reactants are the cluster alone, and the etchant with its waters, each at 1 mol/L but for water, which is pure. Every method's barrier is along the path whose top is the lowest found by ωB97M-V, though it may start from a minimum beside that path, and every method's highest free energy is on that same path, which needn't be the lowest by the other methods. These calculations missed their check against measurements. ωB97M-V's barriers are 13 kJ/mol (17%) off on average for molecules in water, and order 49 of 53 clearly different pairs rightly, but its differences are about as far off as the measured ones are large. Against films' etch rates it's 27 kJ/mol (30%) off for Si, Ge and their compounds, and 44 (54%) too low for metals' oxides. It orders only 24 of 35 clear pairs of films rightly, and wrongly makes nitride faster than silica in dilute HF, and Ge slower than Si in H₂O₂.", "The etchant's parts start together, and the cost of bringing them together from a dilute bath is left out."], "members": [{"member": "Si(OH)₂–O in the ring Si(OH)₂O(SiH₂O)", "note": "Associative. Its zero leaves out the coming together of H₃PO₄ and H₃O⁺ from a dilute bath, whose free energy is +10 kJ/mol by ωB97M-V at 1 mol/L, from three waters round each.", "ωB97M-V": 38.8, "PBE0-D3(BJ)": 34.4, "r²SCAN-D4": 34.5, "LC-ωPBE-D3(BJ)": 42.7, "ωB97M-V in C-PCM": 44.9}, {"member": "Si(OH)₂–O in the ring Si(OH)₂O(SiH₂O)₂", "note": "Associative. Its zero leaves out the coming together of H₃PO₄ and H₃O⁺ from a dilute bath, whose free energy is +10 kJ/mol by ωB97M-V at 1 mol/L, from three waters round each.", "ωB97M-V": 77.3, "PBE0-D3(BJ)": 69.2, "r²SCAN-D4": 68.2, "LC-ωPBE-D3(BJ)": 73.1, "ωB97M-V in C-PCM": 86.3}, {"member": "Si(OH)₂–O in the ring Si(OH)₂O(SiH₂O)₃", "note": "Associative. Its zero leaves out the coming together of H₃PO₄ and H₃O⁺ from a dilute bath, whose free energy is +10 kJ/mol by ωB97M-V at 1 mol/L, from three waters round each.", "ωB97M-V": 75.7, "PBE0-D3(BJ)": 72.6, "r²SCAN-D4": 70.7, "LC-ωPBE-D3(BJ)": 71.8, "ωB97M-V in C-PCM": 86.1}, {"member": "Si(OH)₂–O in the ring Si(OH)₂O(SiH₂O)₄", "note": "Associative. Its zero leaves out the coming together of H₃PO₄ and H₃O⁺ from a dilute bath, whose free energy is +10 kJ/mol by ωB97M-V at 1 mol/L, from three waters round each. Its record lists a doubt.", "ωB97M-V": 70.6, "PBE0-D3(BJ)": 69.3, "r²SCAN-D4": 67.7, "LC-ωPBE-D3(BJ)": 71.0, "ωB97M-V in C-PCM": 84.6}], "agreement": {"margin": 4.0, "all methods": {"on_each_member's_sign": {"agree": 4, "disagree": 0}, "on_each_pair's_order": {"agree": 3, "disagree": 0, "too_close_to_tell": 3}}, "PBE0-D3(BJ) against ωB97M-V": {"on_each_member's_sign": {"agree": 4, "disagree": 0}, "on_each_pair's_order": {"agree": 3, "disagree": 0, "too_close_to_tell": 3}, "mean_difference": -4.22, "mean_absolute_difference_as_percent_of_the_mean_size": 6.4, "mean_absolute_difference_in_changes_between_members_as_percent_of_their_mean_size": 18.0}, "r²SCAN-D4 against ωB97M-V": {"on_each_member's_sign": {"agree": 4, "disagree": 0}, "on_each_pair's_order": {"agree": 3, "disagree": 0, "too_close_to_tell": 3}, "mean_difference": -5.32, "mean_absolute_difference_as_percent_of_the_mean_size": 8.1, "mean_absolute_difference_in_changes_between_members_as_percent_of_their_mean_size": 16.0}, "LC-ωPBE-D3(BJ) against ωB97M-V": {"on_each_member's_sign": {"agree": 4, "disagree": 0}, "on_each_pair's_order": {"agree": 3, "disagree": 0, "too_close_to_tell": 3}, "mean_difference": -0.95, "mean_absolute_difference_as_percent_of_the_mean_size": 4.7, "mean_absolute_difference_in_changes_between_members_as_percent_of_their_mean_size": 23.7}, "ωB97M-V in C-PCM against ωB97M-V": {"on_each_member's_sign": {"agree": 4, "disagree": 0}, "on_each_pair's_order": {"agree": 3, "disagree": 0, "too_close_to_tell": 3}, "mean_difference": 9.87, "mean_absolute_difference_as_percent_of_the_mean_size": 15.1, "mean_absolute_difference_in_changes_between_members_as_percent_of_their_mean_size": 20.8}}}, {"quantity": "the path's highest free energy above the separate reactants at 25 °C, in kJ/mol", "methods_and_checks": ["Each cluster is a free molecule, whose name gives the bond that breaks after a dash, or as atoms 1 and 2 of its SMILES, and one step's rate isn't a film's etch rate. The functionals' values are def2-TZVPD single points by PySCF 2.15.1, in SMD water unless another continuum is named, on B3LYP-D4's structures, which a learned potential proposed, and with B3LYP-D4's vibrations. Any CCSD(T) is Psi4 1.11's DLPNO, with MP2's correction to the basis limit and ωB97M-V's solvation. The separate reactants are the cluster alone, and the etchant with its waters, each at 1 mol/L but for water, which is pure. Every method's barrier is along the path whose top is the lowest found by ωB97M-V, though it may start from a minimum beside that path, and every method's highest free energy is on that same path, which needn't be the lowest by the other methods. These calculations missed their check against measurements. ωB97M-V's barriers are 13 kJ/mol (17%) off on average for molecules in water, and order 49 of 53 clearly different pairs rightly, but its differences are about as far off as the measured ones are large. Against films' etch rates it's 27 kJ/mol (30%) off for Si, Ge and their compounds, and 44 (54%) too low for metals' oxides. It orders only 24 of 35 clear pairs of films rightly, and wrongly makes nitride faster than silica in dilute HF, and Ge slower than Si in H₂O₂.", "The etchant's parts start together, and the cost of bringing them together from a dilute bath is left out."], "members": [{"member": "Si(OH)₂–O in the ring Si(OH)₂O(SiH₂O)", "ωB97M-V": 38.8, "PBE0-D3(BJ)": 34.4, "r²SCAN-D4": 34.5, "LC-ωPBE-D3(BJ)": 42.7, "ωB97M-V in C-PCM": 44.9}, {"member": "Si(OH)₂–O in the ring Si(OH)₂O(SiH₂O)₂", "ωB97M-V": 77.3, "PBE0-D3(BJ)": 69.2, "r²SCAN-D4": 68.2, "LC-ωPBE-D3(BJ)": 73.1, "ωB97M-V in C-PCM": 86.3}, {"member": "Si(OH)₂–O in the ring Si(OH)₂O(SiH₂O)₃", "ωB97M-V": 75.7, "PBE0-D3(BJ)": 72.6, "r²SCAN-D4": 70.7, "LC-ωPBE-D3(BJ)": 71.8, "ωB97M-V in C-PCM": 86.1}, {"member": "Si(OH)₂–O in the ring Si(OH)₂O(SiH₂O)₄", "ωB97M-V": 70.6, "PBE0-D3(BJ)": 69.3, "r²SCAN-D4": 67.7, "LC-ωPBE-D3(BJ)": 71.0, "ωB97M-V in C-PCM": 84.6}], "agreement": {"margin": 4.0, "all methods": {"on_each_member's_sign": {"agree": 4, "disagree": 0}, "on_each_pair's_order": {"agree": 3, "disagree": 0, "too_close_to_tell": 3}}, "PBE0-D3(BJ) against ωB97M-V": {"on_each_member's_sign": {"agree": 4, "disagree": 0}, "on_each_pair's_order": {"agree": 3, "disagree": 0, "too_close_to_tell": 3}, "mean_difference": -4.22, "mean_absolute_difference_as_percent_of_the_mean_size": 6.4, "mean_absolute_difference_in_changes_between_members_as_percent_of_their_mean_size": 18.0}, "r²SCAN-D4 against ωB97M-V": {"on_each_member's_sign": {"agree": 4, "disagree": 0}, "on_each_pair's_order": {"agree": 3, "disagree": 0, "too_close_to_tell": 3}, "mean_difference": -5.32, "mean_absolute_difference_as_percent_of_the_mean_size": 8.1, "mean_absolute_difference_in_changes_between_members_as_percent_of_their_mean_size": 16.0}, "LC-ωPBE-D3(BJ) against ωB97M-V": {"on_each_member's_sign": {"agree": 4, "disagree": 0}, "on_each_pair's_order": {"agree": 3, "disagree": 0, "too_close_to_tell": 3}, "mean_difference": -0.95, "mean_absolute_difference_as_percent_of_the_mean_size": 4.7, "mean_absolute_difference_in_changes_between_members_as_percent_of_their_mean_size": 23.7}, "ωB97M-V in C-PCM against ωB97M-V": {"on_each_member's_sign": {"agree": 4, "disagree": 0}, "on_each_pair's_order": {"agree": 3, "disagree": 0, "too_close_to_tell": 3}, "mean_difference": 9.87, "mean_absolute_difference_as_percent_of_the_mean_size": 15.1, "mean_absolute_difference_in_changes_between_members_as_percent_of_their_mean_size": 20.8}}}]}